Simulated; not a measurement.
{"material": "amorphous Al₅₃Si₃₅Sr₁₂ oxynitride with 15% N", "family": "silicate, aluminate and oxynitride glasses", "design": {"Al": 53, "Mg": 0, "Sr": 12, "La": 0, "Y": 0, "Sc": 0, "Ta": 0, "Ti": 0, "nitrogen": 15}, "nominal_atomic_percent": {"Al": 21.18, "Si": 13.99, "Sr": 4.8, "O": 51.03, "N": 9.01}, "method": "One small cell of this glass, which a learned potential quenched from the melt. r²SCAN in the DFT code relaxed the atoms without spin, in a cell whose volume the potential had set, and HSE06 was run on the result. A gap lies between a cell's highest filled and lowest empty levels at Γ, so tail and defect states count. The formation energy is from the elements' crystals and O₂ and N₂ molecules, with no correction. The quench is many orders of magnitude faster than any real melt's, and the glass has no hydrogen or pores, so a deposited film may be denser or lighter. This composition may crystallise, unmix or lose nitrogen when it is really melted.", "check_against_measurements": "None of these values has been checked against measurements.", "atoms_in_the_cell": {"Al": 18, "N": 8, "O": 42, "Si": 12, "Sr": 3}, "shows_crystalline_order": false, "formation_energy_ev_per_atom": -2.747, "r2scan_gap_ev": 3.582, "hse06_gap_ev": 4.493, "relaxation": {"converged": true, "steps": 6, "energy_change_ev": -0.095, "largest_force_left_ev_per_angstrom": 0.053}, "structure_from_the_learned_potential": {"cubic_cell_side_angstrom": 10.198, "positions_angstrom": {"Al": [[4.528, 2.376, 6.474], [6.209, 1.723, 0.851], [6.812, 5.057, 6.684], [9.78, 8.345, 0.321], [9.434, 2.739, 8.602], [6.12, 9.595, 6.013], [7.854, 3.929, 3.758], [7.776, 0.344, 8.694], [1.788, 8.285, 6.101], [2.348, 9.98, 0.062], [2.468, 2.732, 9.025], [0.268, 9.406, 7.924], [3.101, 9.375, 3.38], [8.565, 7.605, 7.281], [3.768, 10.171, 7.643], [0.673, 7.15, 3.448], [1.153, 1.335, 6.804], [7.696, 6.977, 4.536]], "N": [[7.677, 1.478, 2.008], [2.027, 9.854, 7.064], [1.975, 2.883, 2.842], [8.992, 1.306, 9.638], [6.505, 9.908, 4.123], [9.735, 6.649, 9.855], [7.864, 6.017, 7.831], [7.341, 2.278, 4.583]], "O": [[8.774, 9.403, 1.214], [3.505, 1.937, 7.861], [9.263, 7.423, 3.987], [2.244, 10.12, 1.868], [0.868, 4.714, 1.261], [9.811, 0.492, 6.885], [4.257, 8.422, 4.515], [7.183, 5.798, 0.274], [3.727, 3.157, 5.097], [7.207, 0.687, 6.954], [3.742, 9.67, 9.353], [4.564, 8.893, 2.18], [4.833, 0.649, 6.317], [0.116, 7.935, 6.827], [7.54, 5.235, 5.027], [2.937, 7.062, 6.591], [2.159, 1.67, 0.242], [6.609, 4.505, 2.596], [6.012, 3.347, 0.233], [4.697, 5.527, 0.994], [5.266, 1.609, 2.424], [1.266, 2.188, 5.323], [9.544, 4.018, 3.328], [1.512, 5.568, 3.618], [3.035, 0.754, 4.09], [7.503, 8.163, 5.93], [5.094, 8.573, 7.247], [6.35, 7.238, 3.43], [1.634, 8.445, 4.257], [9.056, 4.137, 9.495], [3.195, 4.233, 9.318], [0.676, 7.463, 1.697], [0.852, 9.263, 9.651], [2.367, 6.503, 0.081], [6.089, 3.267, 6.748], [5.279, 5.931, 6.369], [4.474, 6.57, 8.799], [8.58, 8.901, 8.552], [8.582, 2.945, 7.046], [0.965, 2.572, 8.13], [0.07, 1.238, 1.941], [6.349, 0.485, 9.749]], "Si": [[2.557, 2.245, 4.361], [5.527, 8.647, 3.488], [7.378, 2.23, 6.289], [1.652, 1.523, 1.832], [8.904, 0.858, 1.067], [0.852, 4.252, 2.843], [0.856, 6.188, 0.604], [4.43, 7.045, 7.203], [3.668, 5.627, 9.886], [6.602, 1.261, 3.329], [6.196, 4.718, 1.037], [8.457, 5.606, 9.374]], "Sr": [[5.672, 8.386, 0.046], [4.269, 5.54, 4.042], [9.265, 10.016, 4.461]]}}, "structure_relaxed_by_dft": {"cubic_cell_side_angstrom": 10.198, "positions_angstrom": {"Al": [[4.526, 2.37, 6.491], [6.209, 1.706, 0.857], [6.822, 5.057, 6.694], [9.791, 8.364, 0.339], [9.427, 2.745, 8.608], [6.103, 9.593, 6.009], [7.854, 3.914, 3.747], [7.753, 0.341, 8.701], [1.784, 8.292, 6.127], [2.332, 9.975, 0.068], [2.455, 2.73, 8.999], [0.238, 9.429, 7.909], [3.097, 9.38, 3.416], [8.564, 7.603, 7.283], [3.744, 10.183, 7.649], [0.684, 7.134, 3.465], [1.107, 1.337, 6.766], [7.694, 6.973, 4.522]], "N": [[7.675, 1.482, 2.005], [2.004, 9.881, 7.065], [1.993, 2.89, 2.849], [8.972, 1.308, 9.622], [6.508, 9.912, 4.113], [9.744, 6.661, 9.865], [7.862, 6.022, 7.846], [7.326, 2.284, 4.587]], "O": [[8.83, 9.431, 1.263], [3.525, 1.924, 7.881], [9.265, 7.412, 3.977], [2.24, 10.143, 1.877], [0.855, 4.718, 1.266], [9.776, 0.486, 6.821], [4.282, 8.442, 4.554], [7.208, 5.773, 0.282], [3.751, 3.141, 5.093], [7.184, 0.695, 6.957], [3.719, 9.647, 9.355], [4.55, 8.897, 2.199], [4.806, 0.636, 6.304], [0.109, 7.95, 6.828], [7.514, 5.235, 5.016], [2.932, 7.075, 6.625], [2.172, 1.666, 0.223], [6.599, 4.484, 2.587], [6.054, 3.324, 0.209], [4.715, 5.493, 0.97], [5.266, 1.62, 2.421], [1.27, 2.238, 5.323], [9.541, 4.02, 3.32], [1.517, 5.554, 3.626], [3.024, 0.749, 4.129], [7.505, 8.16, 5.917], [5.101, 8.568, 7.269], [6.342, 7.249, 3.425], [1.651, 8.419, 4.269], [9.085, 4.141, 9.52], [3.186, 4.226, 9.31], [0.708, 7.459, 1.711], [0.843, 9.272, 9.635], [2.387, 6.494, 0.092], [6.077, 3.276, 6.754], [5.29, 5.951, 6.357], [4.482, 6.539, 8.785], [8.573, 8.916, 8.539], [8.547, 2.985, 7.065], [0.951, 2.544, 8.119], [0.087, 1.317, 1.904], [6.341, 0.438, 9.772]], "Si": [[2.561, 2.247, 4.37], [5.518, 8.653, 3.497], [7.374, 2.233, 6.294], [1.67, 1.551, 1.811], [8.915, 0.887, 1.064], [0.853, 4.25, 2.843], [0.866, 6.193, 0.613], [4.43, 7.049, 7.2], [3.677, 5.609, 9.876], [6.599, 1.267, 3.324], [6.218, 4.693, 1.018], [8.48, 5.601, 9.377]], "Sr": [[5.637, 8.36, 0.029], [4.384, 5.475, 4.01], [9.219, 10.001, 4.422]]}}, "run_times": ["a learned potential's quench at 7 K/ps in LAMMPS, 4 melts to a run, 4 runs (398 to 403 atoms): 3,564 to 5,269 s each on 4 vCPUs (AMD EPYC).", "a learned potential's quench of 6 small cells in LAMMPS (80 atoms): 328 s on 4 vCPUs (AMD EPYC).", "r²SCAN relaxation, 6 runs (80 to 83 atoms): 23 to 142 s each on 16 vCPUs (AMD EPYC, Intel Xeon).", "r²SCAN single point, 6 runs (80 to 83 atoms): 6 to 9 s each on 16 vCPUs (AMD EPYC, Intel Xeon).", "HSE06 single point, 6 runs (80 to 83 atoms): 17 to 43 s each on 16 vCPUs (AMD EPYC, Intel Xeon)."]}